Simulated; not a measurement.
{"series": "Core-level shifts of the host's atoms around a guest on a site of Ga next to C on a site of O in β-Ga₂O₃", "what_changes": "the guest and the charge, and with them at times the shape or the kind of site", "about": "These values are gathered from the members' own records, and the series may have further members that aren't given here. A pair of members is compared in the methods that have both. The methods disagree on it if two put it in opposite orders, each by more than any stated margin, and it's otherwise too close to tell if one is within that margin. Signs are counted likewise. A percentage is null where the mean size is within the margin. Agreement between methods doesn't show that they're right.", "quantities": [{"quantity": "the O 1s shift of any O that is bonded to H, or else of the defect's own O, or else of the one whose bonds it changes most, or if our count of bonds finds none, of the one within 5.5 Å that has the largest initial-state shift, against its own site in the perfect crystal (or, if it's on none, the mean of the sites), in eV", "methods_and_checks": ["Each is a ΔSCF shift in VASP, with a whole core hole, on r²SCAN's structure in a cell of 170 sites, and is positive for a higher binding energy. A small v is a vacancy. This method missed its lab check: r²SCAN's shifts of hosts' atoms were a mean 56% off those measured for the same bonds at surfaces, at interfaces and in films, mostly too large at charged defects and too small at neutral ones, and its shifts of guests were 89% off. That of Si–H in silicon had the wrong sign, and no metal's line was checked."], "members": [{"member": "Be_Ga–C_O(+1)", "note": "The O is on or near a site of its own, 1.3 Å from the nearest part of the defect, and has 1 C at 1.28 Å and 1 Ga at 1.97 Å. The empty site of O is of kind 2 of 3, which has 3 Ga at 1.84 to 1.94 Å in the perfect crystal. The site of Ga that holds Be is of kind 1 of 2, which has 4 O at 1.84 to 1.87 Å in the perfect crystal.", "r²SCAN": 2.18, "HSE06": 2.23, "PBEsol": 2.12}, {"member": "Be_Ga–C_O(+3)", "note": "The O is on or near a site of its own, 1.3 Å from the nearest part of the defect, and has 1 C at 1.30 Å and 1 Ga at 1.95 Å. The empty site of Ga is of kind 2 of 2, which has 6 O at 1.94 to 2.07 Å in the perfect crystal. The empty site of O is of kind 1 of 3, which has 4 Ga at 1.87 to 2.07 Å in the perfect crystal.", "r²SCAN": 2.93, "HSE06": 2.97, "PBEsol": 2.79}], "agreement": {"margin": 0.1, "all methods": {"on_each_member's_sign": {"agree": 2, "disagree": 0}, "on_each_pair's_order": {"agree": 1, "disagree": 0}}, "HSE06 against r²SCAN": {"on_each_member's_sign": {"agree": 2, "disagree": 0}, "on_each_pair's_order": {"agree": 1, "disagree": 0}, "mean_difference": 0.045, "mean_absolute_difference_as_percent_of_the_mean_size": 1.8, "mean_absolute_difference_in_changes_between_members_as_percent_of_their_mean_size": 1.3}, "PBEsol against r²SCAN": {"on_each_member's_sign": {"agree": 2, "disagree": 0}, "on_each_pair's_order": {"agree": 1, "disagree": 0}, "mean_difference": -0.1, "mean_absolute_difference_as_percent_of_the_mean_size": 3.9, "mean_absolute_difference_in_changes_between_members_as_percent_of_their_mean_size": 10.7}}}]}